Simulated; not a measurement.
{"property": "local vibrational modes of a defect", "host": "zinc-blende GaAs", "formula": "GaAs", "defect": "Si on a site of As paired with Te on a site of As", "symbol": "Si_As–Te_As", "charge": "0", "space_group_of_the_host": "F-43m", "series": ["Local modes of Si on a site of As paired with another defect, in zinc-blende GaAs", "Local modes of Si_As–Te_As in zinc-blende GaAs, by charge", "Local modes of Si_As–Te_As(0) across hosts"], "method": "Every value is calculated by DFT, and not measured, in the plane-wave PAW program VASP 6.6.1, and is in the meta-GGA r²SCAN unless it's under another method's name. The cell has 64 sites, on the lattice of r²SCAN in our DFT code, with a shifted 2×2×2 k-mesh, a cutoff of 500 eV and the PAW files As_GW, Ga_d_GW, Si and Te_GW. Each run began with a rough one in PBEsol. The form and spin that it starts from were the lowest at this charge in HSE06, in a search of many sites, shapes and spins in our DFT code, on an earlier build, in which this charge is stable for some Fermi levels. That leaves out states whose carrier spreads into the host's bands. Such a search misses a lower form in about 4% of cases. r²SCAN relaxed that start, and moved the light atom (Si#1) by ±0.02 Å along three axes. The other force constants began as the perfect supercell's in r²SCAN, with guessed springs for new bonds. Those that a local mode needs were then calculated, by further moves along it, until at least 95% of it lay along calculated moves. That analysis is by our own code. To compare methods, r²SCAN, the screened hybrid HSE06 and the GGAs PBEsol and RPBE were each set to relax the defect in a cell of 64 sites with one k-point, and to move it there along the highest of those modes, up to three (only the highest of a degenerate set), allowing for a small change in their shape. All keep that one lattice. Each method's own would change its values. There is no dispersion term, spin–orbit coupling, temperature or zero-point expansion of the lattice.", "lab_check": "For modes of heavier atoms, r²SCAN passed a check against 45 measured lines in semiconductors, with none in an oxide. It found no mode for one. Its harmonic values of the rest were 2.0% off on average and 9% at worst, and its changes between defects in one host were 8% off, with the right sign in 269 of the 270 that were over 3%. HSE06 was about 2% off, and PBEsol and RPBE 3 to 4% too low. Over both H and heavier atoms, 45 isotope shifts were 4.6% off. Most of the measured lines were read in abstracts, reviews and tables, and no mode in a gap of the host's bands was among them.", "known_error": "No larger cell was tried in this host. In silicon, a cell of this size with this k-mesh mostly gave wavenumbers up to 3% lower than one of 216 sites, and another structure for H beside Pt or Ag. Harder PAW files at 950 eV changed 115 defects' modes by 0.5% on average and 7% at most. Moving every atom changed three defects' by at most 0.2%. A mode near a band's edge can count as local in one cell and not in another, and one can be missed if it's weakly localised, above all in a gap, or if it lies mostly on a displaced neighbour. Under 1,000 cm⁻¹ HSE06's values, which come from its forces, are now and then rough. ", "definitions": "A local mode here lies outside the perfect crystal's phonon bands (over 1% above their top, or in a gap and 2.5% clear of them), and has at least 30% of its kinetic energy on the light atoms and their neighbours. The defect's other atoms may have modes of their own, which are given apart, and only where they were calculated and lie over 2% above the bands. The point group is that of the atoms within about 3 Å of the defect, to 0.05 Å. Modes that it makes degenerate are given as one, at their mean, since the cell's shape and its k-points can split them, and can lower the point group too. Wavenumbers are harmonic unless they're called anharmonic, and are for each element's commonest isotope. Whether a mode shows in infrared absorption or Raman scattering isn't calculated. A light atom's force constants and own wavenumbers are with every other atom held, along its three principal axes, and aren't lines of a spectrum. Its quartiles are those of the wavenumbers among which its kinetic energy along that axis is shared once all atoms move. Inside the host's bands these are rough, since they rest mostly on the perfect crystal's force constants, and are no sharp lines. A small v is a vacancy.", "structure_in_r²SCAN": {"shape": "One Si lies on a 4-fold site of As, with 4 Ga at 2.36 to 2.37 Å. One Te lies on a 4-fold site of As, with 4 Ga at 2.66 to 2.70 Å. Those two atoms are 4.04 Å apart.", "point_group": "Cs", "atoms_Å": {"Si#1": "0.000 0.000 0.000", "Ga#2": "-1.270 1.270 1.524", "Ga#3": "1.358 -1.357 1.388", "Ga#4": "-1.397 -1.356 -1.351", "Ga#5": "1.357 1.396 -1.351", "Te#6": "-2.858 2.859 0.027"}, "largest_force_left_eV/Å": 0.002}, "electrons_in_r²SCAN": {"net_spin_μB": 0, "least_gap_within_one_spin_at_the_k_point_eV": 1.64, "energies_of_other_net_spins_above_it_unrelaxed_with_64_sites_and_one_k_point_eV": {"2 μB": 1.59}}, "top_of_the_host's_phonon_bands_in_r²SCAN": "285 cm⁻¹, from the force constants of a perfect cell of 216 sites. Those lack the long-range field of the longest longitudinal optical waves, which may lie higher, or in a gap. Without that field a gap among the optical bands can also close, and a mode in it then isn't listed.", "local_modes": [{"r²SCAN_wavenumber_cm⁻¹": 406, "degeneracy": 1, "lies": "42% above the host's phonon bands", "shares_of_its_kinetic_energy": {"Si#1": 0.79, "Ga#2": 0.11, "Ga#4": 0.04, "Ga#5": 0.04}, "moves_for_a_longest_of_1": {"Si#1": "0.17 -0.18 -0.97", "Ga#2": "-0.12 0.12 0.16", "Ga#3": "0.05 -0.05 0.07", "Ga#4": "0.08 0.08 0.09", "Ga#5": "-0.08 -0.07 0.09"}, "changes_of_bonds_with_those_moves": {"Si#1–Ga#2": 1.05, "Si#1–Ga#3": 0.46, "Si#1–Ga#4": -0.7, "Si#1–Ga#5": -0.68}, "direction_of_Si#1's_move": "14° from a ⟨100⟩ direction", "isotopes_in_r²SCAN": [{"change": "³⁰Si in place of ²⁸Si at Si#1", "wavenumber_cm⁻¹": 395, "shift_cm⁻¹": -10.8}], "by_method_with_64_sites_and_one_k_point_cm⁻¹": {"r²SCAN": 410, "HSE06": 413, "PBEsol": 398, "RPBE": 411}, "methods'_range_as_%_of_their_mean": 3.7}, {"r²SCAN_wavenumber_cm⁻¹": 398, "degeneracy": 1, "lies": "40% above the host's phonon bands", "shares_of_its_kinetic_energy": {"Si#1": 0.79, "Ga#5": 0.1, "Ga#4": 0.1}, "moves_for_a_longest_of_1": {"Si#1": "-0.71 -0.70 0.01", "Ga#4": "0.14 0.13 0.12", "Ga#5": "0.14 0.14 -0.12"}, "changes_of_bonds_with_those_moves": {"Si#1–Ga#4": -1.04, "Si#1–Ga#5": 1.05}, "direction_of_Si#1's_move": "0° from a ⟨110⟩ direction", "isotopes_in_r²SCAN": [{"change": "³⁰Si in place of ²⁸Si at Si#1", "wavenumber_cm⁻¹": 388, "shift_cm⁻¹": -10.6}], "by_method_with_64_sites_and_one_k_point_cm⁻¹": {"r²SCAN": 403, "HSE06": 407, "PBEsol": 392, "RPBE": 405}, "methods'_range_as_%_of_their_mean": 3.8}, {"r²SCAN_wavenumber_cm⁻¹": 388, "degeneracy": 1, "lies": "36% above the host's phonon bands", "motion": "It mainly stretches Ga#3–Si#1.", "shares_of_its_kinetic_energy": {"Si#1": 0.77, "Ga#3": 0.15, "Ga#2": 0.06}, "moves_for_a_longest_of_1": {"Si#1": "-0.68 0.68 -0.26", "Ga#2": "0.10 -0.10 -0.11", "Ga#3": "0.16 -0.16 0.15"}, "changes_of_bonds_with_those_moves": {"Si#1–Ga#2": -0.75, "Si#1–Ga#3": 1.21, "Si#1–Ga#4": -0.2, "Si#1–Ga#5": -0.21}, "direction_of_Si#1's_move": "15° from a ⟨110⟩ direction", "isotopes_in_r²SCAN": [{"change": "³⁰Si in place of ²⁸Si at Si#1", "wavenumber_cm⁻¹": 378, "shift_cm⁻¹": -10.1}], "by_method_with_64_sites_and_one_k_point_cm⁻¹": {"r²SCAN": 380, "HSE06": 383, "PBEsol": 369, "RPBE": 379}, "methods'_range_as_%_of_their_mean": 3.6}], "light_atoms_in_r²SCAN": [{"atom": "Si#1", "neighbours_Å": {"Ga#2": 2.355, "Ga#3": 2.369, "Ga#4": 2.37, "Ga#5": 2.37}, "principal_axes": [{"axis": "-0.13 0.15 0.98", "force_constant_eV/Å²": 13.9, "own_wavenumber_cm⁻¹": 367, "quartiles_cm⁻¹": [410, 410, 410]}, {"axis": "0.71 0.70 -0.01", "force_constant_eV/Å²": 13.3, "own_wavenumber_cm⁻¹": 360, "quartiles_cm⁻¹": [400, 400, 400]}, {"axis": "0.69 -0.69 0.20", "force_constant_eV/Å²": 12.4, "own_wavenumber_cm⁻¹": 348, "quartiles_cm⁻¹": [390, 390, 390]}]}], "bonds_by_method_with_64_sites_and_one_k_point_Å": {"mean from Si#1 to Ga#2, Ga#3, Ga#4 and Ga#5": {"r²SCAN": 2.366, "HSE06": 2.369, "PBEsol": 2.366, "RPBE": 2.36}}, "host_crystal": {"primitive_cell_Å": ["2.8340 -2.8341 0.0000", "-2.8340 0.0000 -2.8340", "2.8340 2.8341 0.0000"], "supercell_matrices": {"64 sites": [[2, 4, 2], [2, 0, 2], [2, 0, -2]]}}, "run_times": ["r²SCAN relaxation, force constants and local modes, in VASP, in the small cell, on a 2×2×2 k-mesh (64 atoms): 3,679 s on 32 vCPUs (AMD EPYC).", "r²SCAN relaxation and displacements, in VASP, in the small cell (64 atoms): 663 s on 16 vCPUs (AMD EPYC).", "HSE06 relaxation and displacements, in VASP, in the small cell (64 atoms): 1,556 s on 32 vCPUs (Intel Xeon).", "PBEsol relaxation and displacements, in VASP, in the small cell (64 atoms): 478 s on 16 vCPUs (AMD EPYC).", "RPBE relaxation and displacements, in VASP, in the small cell (64 atoms): 500 s on 16 vCPUs (AMD EPYC).", "r²SCAN single point at another spin, in VASP, in the small cell (64 atoms): 87 s on 32 vCPUs (AMD EPYC)."]}